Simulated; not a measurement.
{"series": "The ideal strength of fluorite-type CoSi2 in shear on (0 0 1) along [1 1 0], by pressure", "what_changes": "the hydrostatic pressure", "about": "These values are gathered from the members' own records, and the series may have further members that aren't given here. A pair of members is compared in the methods that have both. The methods disagree on it if two put it in opposite orders, each by more than any stated margin, and it's otherwise too close to tell if one is within that margin. Signs are counted likewise. A percentage is null where the mean size is within the margin. Agreement between methods doesn't show that they're right.", "quantities": [{"quantity": "the peak stress, in GPa", "methods_and_checks": [{"for": ["-2 GPa", "4 GPa", "8 GPa"], "about": "The ideal strength is the first peak of the true stress against the engineering strain, along a path that keeps the cell's periodicity and the symmetry that the load leaves. It is an upper bound for a crystal with no defects, and real ones usually fail far below it. Each functional followed its own path in VASP 6.6.1 (a patched build). Values of this sort haven't been checked against measurements."}, {"for": ["0 GPa"], "about": "The ideal strength is the first peak of the true stress against the engineering strain, along a path that keeps the cell's periodicity and the symmetry that the load leaves. It is an upper bound for a crystal with no defects, and real ones usually fail far below it. Each functional followed its own path in VASP 6.6.1 (a patched build). On the cases calculated so far, the main method missed its check against published measurements, most of them taken from abstracts or at second hand: a crystal's lowest limit in shear differed from the stress at an indenter's first pop-in by 38% (1.9 GPa) at the median of 22 crystals, and was the higher in 12, and the order was right in 83% of the pairs whose measurements differ by over 30%."}], "members": [{"member": "-2 GPa", "note": "In r²SCAN the path becomes unstable at about 11.5% strain and 9.62 GPa, which is 34% of its highest stress, by a soft phonon at q = (0.5, 0.5, -0.5). Beyond that the crystal would leave this path. It may fail there, or turn into a less symmetric form that carries more, which wasn't followed. In r²SCAN the structure changes abruptly, or the stress dips, just past 14.0% strain and 10.5 GPa, so its highest stress may be another form's.", "PBEsol": 24.5, "RPBE": 21.9}, {"member": "0 GPa", "note": "In r²SCAN the path becomes unstable at about 11.1% strain and 9.76 GPa, which is 33% of its highest stress, by a soft phonon at q = (0.5, 0.5, -0.5). Beyond that the crystal would leave this path. It may fail there, or turn into a less symmetric form that carries more, which wasn't followed. In r²SCAN the structure changes abruptly, or the stress dips, just past 14.0% strain and 11.0 GPa, so its highest stress may be another form's.", "PBEsol": 25.2, "RPBE": 22.7}, {"member": "4 GPa", "note": "In r²SCAN the path becomes unstable at about 10.8% strain and 10.0 GPa, which is 32% of its highest stress, by a soft phonon at q = (0.5, 0.5, -0.5). Beyond that the crystal would leave this path. It may fail there, or turn into a less symmetric form that carries more, which wasn't followed. In r²SCAN the structure changes abruptly, or the stress dips, just past 14.0% strain and 11.8 GPa, so its highest stress may be another form's.", "r2SCAN": 31.0, "PBEsol": 26.5, "RPBE": 24.1}, {"member": "8 GPa", "note": "In r²SCAN the path becomes unstable at no more than 10.5% strain and 10.2 GPa, which is 32% of its highest stress, by a soft phonon at q = (0.5, 0.5, -0.5). Beyond that the crystal would leave this path. It may fail there, or turn into a less symmetric form that carries more, which wasn't followed. In RPBE the structure changes abruptly, or the stress dips, just past 14.0% strain and 9.47 GPa, so its highest stress may be another form's.", "r2SCAN": 32.4, "PBEsol": 27.4, "RPBE": 25.2}]}, {"quantity": "the strain at the peak, in per cent", "methods_and_checks": [{"for": ["-2 GPa", "4 GPa", "8 GPa"], "about": "The ideal strength is the first peak of the true stress against the engineering strain, along a path that keeps the cell's periodicity and the symmetry that the load leaves. It is an upper bound for a crystal with no defects, and real ones usually fail far below it. Each functional followed its own path in VASP 6.6.1 (a patched build). Values of this sort haven't been checked against measurements."}, {"for": ["0 GPa"], "about": "The ideal strength is the first peak of the true stress against the engineering strain, along a path that keeps the cell's periodicity and the symmetry that the load leaves. It is an upper bound for a crystal with no defects, and real ones usually fail far below it. Each functional followed its own path in VASP 6.6.1 (a patched build). On the cases calculated so far, the main method missed its check against published measurements, most of them taken from abstracts or at second hand: a crystal's lowest limit in shear differed from the stress at an indenter's first pop-in by 38% (1.9 GPa) at the median of 22 crystals, and was the higher in 12, and the order was right in 83% of the pairs whose measurements differ by over 30%."}], "members": [{"member": "-2 GPa", "note": "In r²SCAN the path becomes unstable at about 11.5% strain and 9.62 GPa, which is 34% of its highest stress, by a soft phonon at q = (0.5, 0.5, -0.5). Beyond that the crystal would leave this path. It may fail there, or turn into a less symmetric form that carries more, which wasn't followed. In r²SCAN the structure changes abruptly, or the stress dips, just past 14.0% strain and 10.5 GPa, so its highest stress may be another form's.", "PBEsol": 35.0, "RPBE": 35.0}, {"member": "0 GPa", "note": "In r²SCAN the path becomes unstable at about 11.1% strain and 9.76 GPa, which is 33% of its highest stress, by a soft phonon at q = (0.5, 0.5, -0.5). Beyond that the crystal would leave this path. It may fail there, or turn into a less symmetric form that carries more, which wasn't followed. In r²SCAN the structure changes abruptly, or the stress dips, just past 14.0% strain and 11.0 GPa, so its highest stress may be another form's.", "PBEsol": 35.0, "RPBE": 35.0}, {"member": "4 GPa", "note": "In r²SCAN the path becomes unstable at about 10.8% strain and 10.0 GPa, which is 32% of its highest stress, by a soft phonon at q = (0.5, 0.5, -0.5). Beyond that the crystal would leave this path. It may fail there, or turn into a less symmetric form that carries more, which wasn't followed. In r²SCAN the structure changes abruptly, or the stress dips, just past 14.0% strain and 11.8 GPa, so its highest stress may be another form's.", "PBEsol": 35.0, "RPBE": 35.0}, {"member": "8 GPa", "note": "In r²SCAN the path becomes unstable at no more than 10.5% strain and 10.2 GPa, which is 32% of its highest stress, by a soft phonon at q = (0.5, 0.5, -0.5). Beyond that the crystal would leave this path. It may fail there, or turn into a less symmetric form that carries more, which wasn't followed. In RPBE the structure changes abruptly, or the stress dips, just past 14.0% strain and 9.47 GPa, so its highest stress may be another form's.", "PBEsol": 35.0, "RPBE": 35.0}]}]}